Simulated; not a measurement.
{"formula": "BiNbF10", "space_group": "P-1", "property": "effective masses", "method": {"name": "r²SCAN+rVV10 without spin–orbit coupling or phonons, as the bare bands' conductivity masses, averaged over each edge's carriers at 300 K", "program": "The DFT code and BoltzTraP2 26.3.1", "known_error": "We have no test on bands as narrow as its holes', whose masses depend strongly on the functional, and whose real carriers often hop as small polarons, while in our tests the electrons' masses of 12 semiconductors were 8% off HSE06's."}, "notes": ["A carrier's mass is the harmonic mean over directions.", "The distance to the next band is the least at one k-point, among the states within 0.1 eV of the edge.", "Spin–orbit coupling on its heavy atoms can change the masses markedly.", "Values are capped at 50 mₑ. A heavier mass is only rough, and the interpolation's noise can make it far too light.", "Coordinates of k are in the reciprocal axes of the conventional cell.", "The remaining notes are on the crystal's structure and ground state.", "The gap of a halide in r²SCAN+rVV10 is typically 25 to 35% too narrow, by our tests."], "caution": "The crystal's structure or ground state is in some doubt; see the notes after the results.", "values": {"electron_mass_mₑ": 2.1, "electron_masses_by_direction_mₑ": {"at 3° from a": 1.6, "at 14° from the normal to the ac plane": 2.2, "at 12° from the normal to the ab plane": 2.9}, "electron_density_of_states_mass_mₑ": 1.9, "effective_density_of_conduction_states_at_300_K_per_cm3": 6.6e+19, "conduction_bottom_at": "Γ", "distance_to_the_next_conduction_band_eV": 0.23, "hole_mass_mₑ": 7.5, "hole_masses_by_direction_mₑ": {"along a": 2.8, "at 2° from the normal to the ac plane": 22, "normal to the ab plane": "over 50"}, "hole_density_of_states_mass_mₑ": 8.9, "effective_density_of_valence_states_at_300_K_per_cm3": 6.7e+20, "valence_top_at": "zone-boundary point k = (0, 0, 0.5)", "distance_to_the_next_valence_band_eV": 0.03}, "structure": {"cell": {"a": 5.659, "b": 7.406, "c": 9.037, "alpha": 85.27, "beta": 71.77, "gamma": 79.63}, "sites": [["Bi", "2i", 0.0192, 0.2823, 0.3259], ["Nb", "2i", 0.3309, 0.1264, 0.7839], ["F", "2i", 0.0265, 0.2774, 0.8301], ["F", "2i", 0.0719, 0.8181, 0.4595], ["F", "2i", 0.136, 0.3265, 0.0988], ["F", "2i", 0.1503, 0.9262, 0.7245], ["F", "2i", 0.2998, 0.5485, 0.6529], ["F", "2i", 0.2164, 0.4535, 0.3689], ["F", "2i", 0.3449, 0.0781, 0.2814], ["F", "2i", 0.2742, 0.9777, 0.9635], ["F", "2i", 0.4215, 0.165, 0.5698], ["F", "2i", 0.5242, 0.2721, 0.8283]], "relaxed_in": "r²SCAN+rVV10", "starting_structure": "a guess, made by putting other elements into another crystal's structure, and relaxing or resizing it with learned potentials"}, "ground_state": {"method": "r²SCAN+rVV10", "program": "dft", "energy_above_hull_meV_per_atom": 10, "magnetic_order": "none"}, "notes_on_the_results": {"notes": ["The valence band comes within 0.02 eV of its top at Γ too.", "Holes, whose edge lies at the zone-boundary point k = (0, 0, 0.5): 2.83 mₑ along a, 21.9 at 2° from the normal to the ac plane and over 1200 normal to the ab plane, with a harmonic mean of 7.50. Their band comes within 0.02 eV of that edge at Γ, where the gap counts as direct. Their density-of-states mass, with all bands and valleys, is 8.94 mₑ. At the edge's own wavevector, the next band lies 0.15 eV lower. Among the states within 0.1 eV of the edge, that vertical distance falls to about 0.03 eV.", "The remaining notes are on the crystal's structure and ground state.", "The crystal's relaxation moved far from the starting structure."]}, "run_times": {"this_property": ["r²SCAN+rVV10 single point with band energies, 5 runs (24 atoms, 32 k-points): from 8 s (bands at 7 k-points) to 45 s (bands at 320 k-points) on 16 vCPUs (AMD EPYC), summing to 2.2 min.", "BoltzTraP2, band interpolation and Boltzmann transport (24 atoms, 13 bands, 352 irreducible k-points): 13 s on 4 vCPUs (AMD EPYC).", "Together these used 37 vCPU-minutes."]}}